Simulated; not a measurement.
{"property": "ideal biaxial strength", "host": "AlAs", "host_structure": "zinc-blende", "load": "biaxial tension in (1 0 0)", "series": ["Ideal strengths of zinc-blende AlAs", "The ideal strength of zinc-blende crystals in biaxial tension in (1 0 0)"], "definition": "The crystal is stretched equally along x and y, in (1 0 0), as in a strained film. It is free along the normal, and its atoms relax. The stress is the mean of xx and yy. The x axis is along [0 1 0]. The ideal strength is the first peak of the true stress against the engineering strain, along a path that keeps the cell's periodicity and the symmetry that the load leaves. It is an upper bound for a crystal with no defects, and real ones usually fail far below it.", "method": "r²SCAN, PBEsol and RPBE each relaxed the crystal and followed its own path, in VASP 6.6.1 (a patched build), in a cell of 2 atoms with 5,832 k-points and Gaussian smearing of 0.1 eV. All values are from plane waves to 600 eV and the PAW datasets Al and As_d. Stresses were corrected for the basis's Pulay stress. An optimiser of ours relaxed whatever the load's symmetry leaves free, until what was left should change the stress by about 1% or 0.02 GPa, though a point, even the peak, can be some 6% high where the crystal is about to give way. The highest point was then nudged, within that symmetry, and relaxed again more tightly. A fall of under 2% or 0.03 GPa isn't counted as a peak. The peak is the highest calculated point, so its strain can be off by half a step, and its stress can be about 2% low. HSE06 is a single point at r²SCAN's peak, on 125 k-points. Its stress is the slope of its energy along that path, with r²SCAN's change to the finer mesh added, so it only estimates its own peak. The runs had no spin, and at the highest stress a start from parallel moments found no lower state. r²SCAN's path was tested near its highest stress, and further back if it was unstable there. The test took the phonons by finite displacements (Phonopy), at the 16 wavevectors of a supercell of 32 atoms with 64 k-points, and long waves in every direction from the elastic constants under that stress. It misses instabilities at other wavevectors, and any that has healed by that strain. Wavevectors are in the conventional cell's reciprocal vectors. Gaps are those on the k-mesh. There is no spin–orbit coupling, zero-point motion or temperature.", "known_errors": "Values of this sort haven't been checked against measurements. In a sample of cases, a finer k-mesh with less smearing moved most peaks by under 1%, but several metals' by up to 7%. Where a curve pauses, the mesh can also decide whether that pause counts as the first peak, and so change the value severalfold. Single points in a second code, our DFT code, on the same structures gave most peak stresses within 2%, and all over 1 GPa within 6%. Where PBEsol's peak was estimated in the same way as HSE06's, as a test, it missed that functional's own by 1% at the median, but by over 10% in a few cases.", "doubts": ["Some of these results are doubtful; see the notes after them."], "peak_stress_GPa": {"r2SCAN": 14.7, "PBEsol": 10.4, "RPBE": 11.8, "HSE06": 14.9}, "agreement": "The methods span 4.5 GPa, or 35% of their mean size.", "strain_at_the_peak_percent": {"r2SCAN": 22.0, "PBEsol": 18.0, "RPBE": 20.0}, "how_the_path_ends": {"r2SCAN, PBEsol and RPBE": "The stress passes through a smooth peak."}, "earlier_instability": "In r²SCAN no tested phonon or long wave is clearly unstable at a strain of 20.0%, where the stress is 96% of its highest.", "peak_stress_over_modulus_under_this_load_r2SCAN": 0.123, "unstrained_crystal": {"space_group": "F-43m (216)", "conventional_cell_to_which_the_indices_refer": {"r2SCAN": {"a_ang": 5.675}, "PBEsol": {"a_ang": 5.675}, "RPBE": {"a_ang": 5.769}}, "modulus_under_this_load_from_the_elastic_constants_r2SCAN_GPa": 120, "the_same_from_a_parabola_through_the_path's_first_three_points_r2SCAN_GPa": 119, "structure_r2SCAN": {"cell_ang": [[2.838, 2.838, 0.0], [0.0, 2.838, 2.838], [2.838, 0.0, 2.838]], "atoms_ang": ["Al 0.000 0.000 0.000", "As 1.419 1.419 1.419"]}}, "path_r2SCAN": {"columns": ["strain_percent", "stress_GPa", "energy_meV_per_atom", "volume_change_percent", "strain_along_z_percent", "the_Al–As_bond_that_stretches_most_ang", "gap_eV"], "rows": ["0.0 | 0.0 | 0.0 | 0.0 | 0.0 | 2.457 | 1.81", "0.8 | 0.93 | 1.1 | 0.8 | -0.8 | 2.464 | 1.72", "2.0 | 2.25 | 6.6 | 2.0 | -1.9 | 2.475 | 1.59", "4.0 | 4.22 | 25.2 | 3.9 | -4.0 | 2.492 | 1.39", "6.0 | 5.96 | 54.3 | 5.5 | -6.1 | 2.51 | 1.23", "8.0 | 7.5 | 92.5 | 6.9 | -8.4 | 2.527 | 1.0", "10.0 | 8.88 | 138.7 | 8.1 | -10.7 | 2.545 | 0.71", "12.0 | 10.2 | 192.0 | 9.1 | -13.0 | 2.564 | 0.4", "14.0 | 11.4 | 251.8 | 10.0 | -15.4 | 2.583 | 0.07", "16.0 | 12.5 | 317.4 | 10.9 | -17.6 | 2.605 | 0.0", "18.0 | 13.5 | 387.6 | 11.4 | -20.0 | 2.626 | 0.0", "20.0 | 14.2 | 461.0 | 10.7 | -23.1 | 2.643 | 0.0", "22.0 | 14.7 | 536.2 | 9.6 | -26.4 | 2.661 | 0.0", "24.0 | 14.5 | 610.3 | 5.4 | -31.5 | 2.671 | 0.0"]}, "tests_of_stability_r2SCAN": {"columns": ["strain_percent", "lowest_phonon", "stiffness_of_the_softest_long_wave_GPa"], "rows": ["20.0 | 2.28 THz at q = (0.5, 0, -0.5) | 7.4"]}, "path_PBEsol_strain_percent_and_stress_GPa": "0.0 0.01; 0.8 0.85; 2.0 2.03; 4.0 3.78; 6.0 5.29; 8.0 6.64; 10.0 7.85; 12.0 8.9; 14.0 9.78; 16.0 10.2; 18.0 10.4; 19.0 10.2; 20.0 -2.81", "path_RPBE_strain_percent_and_stress_GPa": "0.0 0.0; 0.8 0.82; 2.0 1.98; 4.0 3.72; 6.0 5.26; 8.0 6.6; 10.0 7.8; 12.0 8.88; 14.0 9.83; 16.0 10.7; 18.0 11.4; 20.0 11.8; 22.0 11.6", "at_the_highest_stress_r2SCAN": {"space_group": "I-4m2 (119)", "stresses_xx_yy_zz_yz_xz_xy_GPa_tension_positive": [14.7, 14.7, 0.0, 0.0, 0.0, 0.0], "bonds_in_the_cell_with_their_lengths_unstrained_and_here_ang": ["4 Al–As: 2.46 to 2.66"], "structure": {"cell_ang": [[3.462, 3.462, 0.0], [0.0, 3.462, 2.089], [3.462, 0.0, 2.089]], "atoms_ang": ["Al 0.000 0.000 0.000", "As 1.731 1.731 1.044"]}}, "gaps_there_on_HSE06's_mesh_eV": {"HSE06": 0.0, "r2SCAN": 0.0}, "notes_on_the_results": {"doubts": ["HSE06's estimate is rough, since on its coarser k-mesh the same estimate of r²SCAN's own stress is 9% off."]}, "run_times": ["r²SCAN relaxation of the crystal, in VASP (2 atoms): 198 s on 16 vCPUs (AMD EPYC).", "r²SCAN relaxations along the path, in VASP, 2 runs (2 atoms): 180 to 1,244 s each on 16 vCPUs (AMD EPYC).", "r²SCAN single point at the peak, and a trial of moments, in VASP (2 atoms): 255 s on 16 vCPUs (AMD EPYC).", "HSE06 single point at the peak, in VASP (2 atoms): 133 s on 32 vCPUs (AMD EPYC).", "r²SCAN single point at the peak, in VASP (2 atoms): 16 s on 16 vCPUs (AMD EPYC).", "r²SCAN phonons and stiffness of the unstrained crystal, in VASP (32 atoms): 2,181 s on 32 vCPUs (AMD EPYC).", "r²SCAN phonons and stiffness of the strained crystal, in VASP (32 atoms): 3,760 s on 32 vCPUs (Intel Xeon).", "PBEsol relaxation of the crystal, in VASP (2 atoms): 16 s on 16 vCPUs (AMD EPYC).", "PBEsol relaxations along the path, in VASP (2 atoms): 682 s on 16 vCPUs (AMD EPYC).", "RPBE relaxation of the crystal, in VASP (2 atoms): 34 s on 16 vCPUs (AMD EPYC).", "RPBE relaxations along the path, in VASP (2 atoms): 326 s on 16 vCPUs (AMD EPYC)."]}